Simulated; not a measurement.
{"property": "local vibrational modes of a defect", "host": "hexagonal La₂O₃", "formula": "La2O3", "defect": "Ge on a site of La paired with Si on a site of La", "symbol": "Ge_La–Si_La", "charge": "0", "space_group_of_the_host": "P-3m1", "series": ["Local modes of Si on a site of La paired with another defect, in hexagonal La₂O₃", "Local modes of Ge_La–Si_La in hexagonal La₂O₃, by charge", "Local modes of Ge_La–Si_La(0) across hosts"], "method": "Every value is calculated by DFT, and not measured, in the plane-wave PAW program VASP 6.6.1, and is in the meta-GGA r²SCAN unless it's under another method's name. The cell has 70 sites, on the lattice of r²SCAN in our DFT code, with one mean-value k-point, a cutoff of 500 eV and the PAW files Ge_d, La_GW, O_GW_new and Si. Each run began with a rough one in PBEsol. The form and spin that it starts from were the lowest at this charge in HSE06, in a search of many sites, shapes and spins in our DFT code, on an earlier build, in which this charge is stable for some Fermi levels. That leaves out states whose carrier spreads into the host's bands. Such a search misses a lower form in about 4% of cases. r²SCAN relaxed that start, and moved the light atom (Si#1) by ±0.02 Å along three axes. The other force constants began as the perfect supercell's in r²SCAN, with guessed springs for new bonds. Those that a local mode needs were then calculated, by further moves along it, until at least 95% of it lay along calculated moves. That analysis is by our own code. To compare methods, the screened hybrid HSE06 and the GGAs PBEsol and RPBE were each set to relax the defect in that cell, and to move it there along the highest of those modes, up to three (only the highest of a degenerate set), allowing for a small change in their shape. All keep that one lattice. Each method's own would change its values. There is no dispersion term, spin–orbit coupling, temperature or zero-point expansion of the lattice.", "lab_check": "For modes of heavier atoms, r²SCAN passed a check against 45 measured lines in semiconductors, with none in an oxide. It found no mode for one. Its harmonic values of the rest were 2.0% off on average and 9% at worst, and its changes between defects in one host were 8% off, with the right sign in 269 of the 270 that were over 3%. HSE06 was about 2% off, and PBEsol and RPBE 3 to 4% too low. Over both H and heavier atoms, 45 isotope shifts were 4.6% off. Most of the measured lines were read in abstracts, reviews and tables, and no mode in a gap of the host's bands was among them.", "known_error": "In 95 defects in oxides, nitrides and other crystals with wide gaps, a cell of about twice this size changed local modes by 0.5% on average and 2.6% at most, but for one that relaxed otherwise. A 2×2×2 k-mesh changed those of about 120 defects by 0.2% on average and 3% at most. Harder PAW files at 950 eV changed 115 defects' modes by 0.5% on average and 7% at most. Moving every atom changed three defects' by at most 0.2%. A mode near a band's edge can count as local in one cell and not in another, and one can be missed if it's weakly localised, above all in a gap, or if it lies mostly on a displaced neighbour. Under 1,000 cm⁻¹ HSE06's values, which come from its forces, are now and then rough. ", "definitions": "A local mode here lies outside the perfect crystal's phonon bands (over 1% above their top, or in a gap and 2.5% clear of them), and has at least 30% of its kinetic energy on the light atoms and their neighbours. The defect's other atoms may have modes of their own, which are given apart, and only where they were calculated and lie over 2% above the bands. The point group is that of the atoms within about 3 Å of the defect, to 0.05 Å. Modes that it makes degenerate are given as one, at their mean, since the cell's shape and its k-points can split them, and can lower the point group too. Wavenumbers are harmonic unless they're called anharmonic, and are for each element's commonest isotope. Whether a mode shows in infrared absorption or Raman scattering isn't calculated. A light atom's force constants and own wavenumbers are with every other atom held, along its three principal axes, and aren't lines of a spectrum. Its quartiles are those of the wavenumbers among which its kinetic energy along that axis is shared once all atoms move. Inside the host's bands these are rough, since they rest mostly on the perfect crystal's force constants, and are no sharp lines. A small v is a vacancy.", "notes": ["HSE06 gave no result. Its relaxation stopped with forces of 0.09 eV/Å.", "RPBE has no value for a mode that may mix strongly with others in that method, or that it found unstable."], "structure_in_r²SCAN": {"shape": "One Si lies 0.83 Å from a 7-fold site of La, with 4 O at 1.64 to 1.67 Å. One Ge lies 0.69 Å from a 7-fold site of La, with 3 O at 1.89 to 2.11 Å. Those two atoms are 3.88 Å apart.", "point_group": "C1, but within 0.15 Å of Cs", "atoms_Å": {"Si#1": "0.000 0.000 0.000", "O#2": "-1.326 -0.720 -0.639", "O#3": "-0.071 -0.075 1.654", "O#4": "0.048 1.643 -0.268", "O#5": "1.432 -0.796 -0.307"}, "largest_force_left_eV/Å": 0.01}, "electrons_in_r²SCAN": {"net_spin_μB": 0, "least_gap_within_one_spin_at_the_k_point_eV": 3.16, "energies_of_other_net_spins_above_it_unrelaxed_eV": {"2 μB": 3.42}}, "top_of_the_host's_phonon_bands_in_r²SCAN": "552 cm⁻¹, from the force constants of a perfect cell of 120 sites. Those lack the long-range field of the longest longitudinal optical waves, which may lie higher, or in a gap. Without that field a gap among the optical bands can also close, and a mode in it then isn't listed.", "local_modes": [{"r²SCAN_wavenumber_cm⁻¹": 875, "degeneracy": 1, "lies": "58% above the host's phonon bands", "motion": "It mainly stretches O#2–Si#1.", "shares_of_its_kinetic_energy": {"Si#1": 0.47, "O#2": 0.42, "O#3": 0.05, "O#4": 0.02}, "moves_for_a_longest_of_1": {"Si#1": "0.60 0.33 0.42", "O#2": "-0.80 -0.44 -0.41", "O#3": "0.00 0.01 -0.35", "O#4": "-0.04 -0.21 0.02", "O#5": "-0.20 0.07 0.03"}, "changes_of_bonds_with_those_moves": {"Si#1–O#2": 1.79, "Si#1–O#3": -0.72, "Si#1–O#4": -0.49, "Si#1–O#5": -0.48}, "direction_of_Si#1's_move": "59° from the c axis", "isotopes_in_r²SCAN": [{"change": "³⁰Si in place of ²⁸Si at Si#1", "wavenumber_cm⁻¹": 861, "shift_cm⁻¹": -13.7}, {"change": "¹⁸O in place of ¹⁶O at O#2", "wavenumber_cm⁻¹": 857, "shift_cm⁻¹": -17.3}], "by_method_cm⁻¹": {"r²SCAN": 875, "PBEsol": 851, "RPBE": 872}, "methods'_range_as_%_of_their_mean": 2.7}, {"r²SCAN_wavenumber_cm⁻¹": 821, "degeneracy": 1, "lies": "49% above the host's phonon bands", "shares_of_its_kinetic_energy": {"Si#1": 0.46, "O#4": 0.28, "O#5": 0.23}, "moves_for_a_longest_of_1": {"Si#1": "0.48 -0.84 -0.01", "O#2": "-0.07 0.03 -0.02", "O#3": "-0.02 0.03 0.05", "O#4": "0.00 0.98 -0.21", "O#5": "-0.74 0.45 0.21"}, "changes_of_bonds_with_those_moves": {"Si#1–O#4": 1.81, "Si#1–O#5": -1.71}, "direction_of_Si#1's_move": "89° from the c axis", "isotopes_in_r²SCAN": [{"change": "³⁰Si in place of ²⁸Si at Si#1", "wavenumber_cm⁻¹": 808, "shift_cm⁻¹": -12.7}], "by_method_cm⁻¹": {"r²SCAN": 821, "PBEsol": 798, "RPBE": 818}, "methods'_range_as_%_of_their_mean": 2.8}, {"r²SCAN_wavenumber_cm⁻¹": 817, "degeneracy": 1, "lies": "48% above the host's phonon bands", "motion": "It mainly stretches O#3–Si#1.", "shares_of_its_kinetic_energy": {"O#3": 0.59, "Si#1": 0.26, "O#2": 0.12}, "moves_for_a_longest_of_1": {"Si#1": "0.18 0.14 -0.45", "O#2": "-0.37 -0.22 -0.16", "O#3": "-0.05 -0.05 1.00", "O#4": "0.00 0.09 0.01", "O#5": "0.11 -0.07 -0.01"}, "changes_of_bonds_with_those_moves": {"Si#1–O#2": 0.49, "Si#1–O#3": 1.46, "Si#1–O#4": -0.12}, "direction_of_Si#1's_move": "27° from the c axis", "isotopes_in_r²SCAN": [{"change": "³⁰Si in place of ²⁸Si at Si#1", "wavenumber_cm⁻¹": 811, "shift_cm⁻¹": -6.2}, {"change": "¹⁸O in place of ¹⁶O at O#3", "wavenumber_cm⁻¹": 789, "shift_cm⁻¹": -27.9}], "by_method_cm⁻¹": {"r²SCAN": 817, "PBEsol": 792}, "methods'_range_as_%_of_their_mean": 3.1}, {"r²SCAN_wavenumber_cm⁻¹": 774, "degeneracy": 1, "lies": "40% above the host's phonon bands", "shares_of_its_kinetic_energy": {"O#5": 0.38, "O#4": 0.33, "Si#1": 0.18, "O#2": 0.1}, "moves_for_a_longest_of_1": {"Si#1": "-0.29 -0.13 0.41", "O#2": "-0.38 -0.23 -0.23", "O#3": "0.04 0.03 0.02", "O#4": "0.07 0.90 -0.23", "O#5": "0.86 -0.43 -0.27"}, "changes_of_bonds_with_those_moves": {"Si#1–O#2": 0.36, "Si#1–O#3": -0.41, "Si#1–O#4": 1.13, "Si#1–O#5": 1.26}, "isotopes_in_r²SCAN": [{"change": "³⁰Si in place of ²⁸Si at Si#1", "wavenumber_cm⁻¹": 768, "shift_cm⁻¹": -5.4}]}], "modes_above_the_bands_on_the_defect's_other_atoms": [{"r²SCAN_wavenumber_cm⁻¹": 564, "atom_with_the_largest_share": "O (41%), 3.9 Å from the nearest light atom, with Ge at 1.89 Å, La at 2.47 Å, La at 2.52 Å, La at 2.59 Å, O at 2.92 Å, O at 2.99 Å, O at 3.04 Å and O at 3.04 Å"}], "light_atoms_in_r²SCAN": [{"atom": "Si#1", "neighbours_Å": {"O#2": 1.638, "O#3": 1.657, "O#4": 1.665, "O#5": 1.667}, "principal_axes": [{"axis": "-0.72 -0.41 -0.56", "force_constant_eV/Å²": 44.7, "own_wavenumber_cm⁻¹": 659, "quartiles_cm⁻¹": [350, 520, 870]}, {"axis": "0.49 -0.87 -0.01", "force_constant_eV/Å²": 39.5, "own_wavenumber_cm⁻¹": 619, "quartiles_cm⁻¹": [280, 550, 820]}, {"axis": "0.48 0.28 -0.83", "force_constant_eV/Å²": 34.8, "own_wavenumber_cm⁻¹": 581, "quartiles_cm⁻¹": [180, 480, 820]}]}], "bonds_by_method_Å": {"mean from Si#1 to O#2, O#3, O#4 and O#5": {"r²SCAN": 1.657, "PBEsol": 1.668, "RPBE": 1.67}}, "host_crystal": {"primitive_cell_Å": ["3.9352 0.0000 0.0000", "-1.9676 3.4080 0.0000", "0.0000 0.0000 6.1270"], "supercell_matrices": {"70 sites": [[2, -1, 0], [-1, -3, -1], [1, 3, -1]]}}, "run_times": ["r²SCAN relaxation, force constants and local modes, in VASP, in the small cell (70 atoms): 15,080 s on 16 vCPUs (AMD EPYC).", "another method's or cell's relaxation and displacements, in VASP, with no result: 6,415 s on 32 vCPUs (Intel Xeon).", "PBEsol relaxation and displacements, in VASP, in the small cell (70 atoms): 2,857 s on 16 vCPUs (AMD EPYC).", "RPBE relaxation and displacements, in VASP, in the small cell (70 atoms): 3,678 s on 16 vCPUs (Intel Xeon).", "r²SCAN single point at another spin, in VASP, in the small cell (70 atoms): 450 s on 16 vCPUs (Intel Xeon)."]}